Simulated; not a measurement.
{"property": "nucleation of a metal on a surface: a small cluster, flat against heaped", "metal": "Au", "atoms": 4, "substrate": "Mo(110)", "series": ["Au clusters on Mo(110), by the number of atoms", "Clusters of 4 atoms on Mo(110), by the metal", "Clusters of 4 Au atoms, by the substrate"], "slab": "The slab was cut from the bulk crystal, and its lowest 48 atoms are held. Its cell has 96 atoms.", "method": "Plane-wave PAW DFT, with a dipole correction, a 3×3 k-mesh and 0.15 eV of Gaussian smearing, from which the energies are extrapolated to none. r²SCAN+rVV10 (cutoff 450 eV) chose the structures. RPBE (420 eV) and PBEsol (420 eV) relaxed those again wherever they give a value, with no wider search. Each of these has its own lattice constant. In the DFT code each final energy had a search for lower electronic states with collinear spins, which doesn't try every magnetic order. There is no spin–orbit, zero-point or thermal term, and no vibrations were calculated. The free atom is in each method's lowest state, which needn't be the real atom's.", "search": "The learned potentials PET-MAD-S v1.6.0 and PET-OMat-S v1.0.0 (with D3) relaxed 200 random, grown and altered starts, and any that split or came within 4.3 Å of its periodic image was dropped. r²SCAN+rVV10 at 450 eV on a 2×2 k-mesh shifted off Γ began to relax 11 of their low structures, and went on with 5, of which 3 had the full settings. A potential also chose some of the relaxations' steps, but every structure here ends on DFT's own forces (at most 0.06 eV/Å, or 0.08 in the other relaxed methods).", "definitions": "A cluster is heaped if an atom sits on top of others, or stands over 1.2 Å above one and clearly further from the slab, so an upright one counts. Any other is called flat, and can be tilted, puckered or even three-dimensional. Either may be a saddle. One under which a bond of the slab has parted counts apart, as reacted. Reactions, alloying and defects weren't searched for. But for their difference, the energies are of the lower of flat and heaped, and a positive binding is a gain.", "known_errors": "This method missed our own marks against measurements. In r²SCAN+rVV10, dimers' binding on metals had a median error of 47% (0.09 eV; always guessing the measured median gives 34%), too strong in 6 of 14, with the right sign in 10 of 11 changes over 0.1 eV. Lone atoms' binding, nearly all on metals, had a median error of 26% (0.53 eV; always guessing the measured median gives 15%), too strong in 21 of 26, with the right sign in 48 of 62 changes over 0.1 eV. Whether the flat cluster of six is the lower gave the observed wetting in 50 of 59 pairs, and wrongly said 'wets' in 9 and 'does not wet' in 0, while guessing that metals alone are wetted gets 50. No nitride, silica or passivated face was among these. A search of twice the effort from another seed, on 25 random pairs of this sort, ended over 0.1 eV lower for 8 of 129 structures and as much higher for 1 (by at most 1.2 eV, or 11% of that one's binding against free atoms). It found 6 forms that the first hadn't, and missed 3. With a denser mesh (and a metal one layer thicker) or a wider sheet, the binding per atom of 12 clusters of four against free atoms moved by at most 0.09 eV (2%). Heaped less flat moved by at most 0.11 eV (10% of its mean size), but for one case whose new search missed the lowest heap, by 2.0 eV.", "doubts": ["Some of these results are doubtful; see the notes after them."], "energies_eV": {"heaped less flat, for the whole cluster (positive if flat is lower)": {"r²SCAN+rVV10": 0.95, "RPBE": 0.73, "PBEsol": 0.96}, "binding per atom, against lone adatoms": {"r²SCAN+rVV10": 0.08, "RPBE": -0.03, "PBEsol": 0.1}, "binding of the last atom, against a lone adatom": {"r²SCAN+rVV10": 0.13, "RPBE": -0.01, "PBEsol": 0.16}, "energy per atom over the bulk metal": {"r²SCAN+rVV10": -0.4, "RPBE": -0.66, "PBEsol": -0.44}, "binding per atom, against free atoms": {"r²SCAN+rVV10": 4.22, "RPBE": 3.12, "PBEsol": 4.17}, "binding against two clusters, of 2 and 2 atoms": {"r²SCAN+rVV10": 0.17, "RPBE": -0.08, "PBEsol": 0.22}}, "agreement_on_the_sign": {"heaped less flat, for the whole cluster (positive if flat is lower)": "all 3 methods agree", "binding per atom, against lone adatoms": "too close to tell, as a value is within 0.04 eV of zero"}, "structures_in_r²SCAN+rVV10": {"surface_cell_ang": [[10.89, -7.7], [7.26, 10.27]], "flat": {"shape": "planar", "raised_atoms": 0, "distances_between_neighbours_ang": [2.84, 2.85, 2.92, 3.0], "each_atom's_nearest_in_the_slab_ang": ["Mo 2.73, Mo 2.74, Mo 2.74", "Mo 2.74, Mo 2.78, Mo 2.88", "Mo 2.66, Mo 2.70, Mo 2.87", "Mo 2.68, Mo 2.72, Mo 2.89"], "heights_over_the_clean_slab's_highest_atom_but_H_ang": [2.18, 2.22, 2.1, 2.12], "largest_move_of_a_slab_atom_but_H_ang": 0.11, "bader_charge_e": -2.01, "atoms'_Hirshfeld_moments_muB": [0.0, 0.0, 0.0, 0.0], "moment_of_the_cell_muB": 0.0, "work_function_eV": 4.6, "binding_within_the_cluster_lifted_off_and_frozen_eV": 5.46, "binding_of_that_frozen_cluster_to_the_slab_eV": 11.41, "distance_to_its_periodic_image_ang": 8.3, "atoms_from_its_middle_ang": ["Au -2.43 0.76 0.02", "Au 0.42 0.58 0.07", "Au 3.26 0.57 -0.05", "Au -1.25 -1.91 -0.03"], "nearest_slab_atoms_ang": ["Mo 2.54 -0.91 -2.15", "Mo -0.09 -0.87 -2.21", "Mo 4.43 1.77 -2.16", "Mo -2.01 -3.45 -2.14", "Mo -1.05 1.79 -2.10", "Mo -2.95 -0.87 -2.11", "Mo -3.84 1.76 -2.11", "Mo 1.66 1.79 -2.10", "Mo 5.28 -0.81 -2.09", "Mo 0.71 -3.41 -2.11"]}, "heaped": {"shape": "three-dimensional", "raised_atoms": 1, "distances_between_neighbours_ang": [2.7, 2.7, 2.7, 3.1, 3.21, 3.22], "each_atom's_nearest_in_the_slab_ang": ["Mo 2.69, Mo 2.71, Mo 2.91", "Mo 2.69, Mo 2.71, Mo 2.91", "Mo 2.72, Mo 2.72, Mo 2.77", "Mo 4.28"], "heights_over_the_clean_slab's_highest_atom_but_H_ang": [2.14, 2.14, 2.17, 4.13], "largest_move_of_a_slab_atom_but_H_ang": 0.08, "bader_charge_e": -1.68, "atoms'_Hirshfeld_moments_muB": [0.0, 0.0, 0.0, 0.0], "moment_of_the_cell_muB": 0.0, "work_function_eV": 4.74, "binding_within_the_cluster_lifted_off_and_frozen_eV": 5.28, "binding_of_that_frozen_cluster_to_the_slab_eV": 10.65, "distance_to_its_periodic_image_ang": 9.5, "atoms_from_its_middle_ang": ["Au -1.67 -0.72 -0.50", "Au 0.12 1.81 -0.51", "Au 1.53 -1.08 -0.48", "Au 0.02 -0.01 1.49"], "nearest_slab_atoms_ang": ["Mo -2.47 -2.17 -2.62", "Mo 1.23 3.05 -2.62", "Mo -0.64 0.45 -2.72", "Mo 0.24 -2.17 -2.61", "Mo 2.13 0.49 -2.61", "Mo 3.01 -2.13 -2.57", "Mo -1.51 3.03 -2.58", "Mo -3.36 0.42 -2.58"]}}, "lone_adatom": {"binding_against_the_free_atom_eV": {"r²SCAN+rVV10": 4.14, "RPBE": 3.15, "PBEsol": 4.07}, "in_r²SCAN+rVV10": {"each_atom's_nearest_in_the_slab_ang": ["Mo 2.67, Mo 2.67, Mo 2.91"], "heights_over_the_clean_slab's_highest_atom_but_H_ang": [2.09], "largest_move_of_a_slab_atom_but_H_ang": 0.07, "bader_charge_e": -0.57, "atoms'_Hirshfeld_moments_muB": [0.0], "moment_of_the_cell_muB": 0.0, "work_function_eV": 4.66}}, "free_atom's_unpaired_electrons": {"r²SCAN+rVV10": 1.0, "RPBE": 1.0, "PBEsol": 1.0}, "bulk_metal_cohesive_energy_eV": {"r²SCAN+rVV10": 3.82, "RPBE": 2.46, "PBEsol": 3.73}, "clean_slab_in_r²SCAN+rVV10": {"work_function_eV": 4.75}, "other_runs": "Those of the lone adatom, the clean slab and the other references are in this pair's record of two atoms, and each smaller cluster's in its own.", "notes_on_the_results": {"doubts": ["With 4 Au a learned potential gave a lower structure that came too near its periodic image, such as an endless chain, so a larger cell may hold a lower and longer shape."]}, "run_times": ["search for a cluster's structures on the learned potential PET-MAD-S v1.6.0 (100 atoms): 273 s on 8 vCPUs (AMD EPYC).", "search for a cluster's structures on the learned potential PET-OMat-S v1.0.0 (100 atoms): 170 s on 8 vCPUs (Intel Xeon).", "r²SCAN+rVV10 points of a first look at a cluster (first steps chosen on PET-MAD-S v1.6.0, corrected to them), in the DFT code, 5 runs (100 atoms): 306 to 429 s each on 8 vCPUs (AMD EPYC 9755).", "r²SCAN+rVV10 points of a first look at a cluster (first steps chosen on PET-OMat-S v1.0.0, corrected to them), in the DFT code, 6 runs (100 atoms): 144 to 475 s each on 8 vCPUs (AMD EPYC, AMD EPYC 9755).", "r²SCAN+rVV10 points that relax a cluster (first steps chosen on PET-MAD-S v1.6.0, corrected to them), in the DFT code, 2 runs (100 atoms): 225 to 318 s each on 8 vCPUs (AMD EPYC, AMD EPYC 9755).", "r²SCAN+rVV10 points that relax a cluster, with the search for lower states (first steps chosen on PET-OMat-S v1.0.0, corrected to them), in the DFT code, 2 runs (100 atoms): 869 to 1,165 s each on 32 vCPUs (AMD EPYC 9755, Intel Xeon).", "r²SCAN+rVV10 points that relax a cluster, with the search for lower states (first steps chosen on PET-MAD-S v1.6.0, corrected to them), in the DFT code (100 atoms): 1,120 s on 32 vCPUs (AMD EPYC 9755).", "RPBE points that relax a cluster, with the search for lower states (first steps chosen on PET-OMat-S v1.0.0, corrected to them), in the DFT code (100 atoms): 492 s on 32 vCPUs (AMD EPYC 9755).", "PBEsol points that relax a cluster, with the search for lower states (first steps chosen on PET-OMat-S v1.0.0, corrected to them), in the DFT code (100 atoms): 178 s on 32 vCPUs (AMD EPYC).", "r²SCAN+rVV10 single points of a cluster lifted off its slab, with the search for lower states, in the DFT code, 2 runs (4 atoms): 119 to 133 s each on 8 vCPUs (AMD EPYC 9755).", "RPBE points that relax a cluster, with the search for lower states (first steps chosen on PET-MAD-S v1.6.0, corrected to them), in the DFT code (100 atoms): 310 s on 32 vCPUs (Intel Xeon).", "PBEsol points that relax a cluster, with the search for lower states (first steps chosen on PET-MAD-S v1.6.0, corrected to them), in the DFT code (100 atoms): 280 s on 32 vCPUs (AMD EPYC)."]}